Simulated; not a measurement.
{"material": "P6₃/mmc La(0001) on Fm-3m LiCl(100)", "family": "metals on semiconductors and insulators", "design": {"substrate": "LiCl", "film": "La", "fit": 1}, "method": "One abrupt interface between two stoichiometric slabs in vacuum, at 0 K, with the film strained to the substrate. Indices are on the axes of each space group's standard setting. Each crystal was relaxed beforehand in r²SCAN+rVV10 in VASP. The learned potential PET-MAD ranked its faces and endings, and with D3 chose the arrangement, and but for magnetic metals and some other magnets set the film's thinning and inner displacements and each slab's far face, which DFT holds as they are. r²SCAN+rVV10 in our DFT code (PAW, 480 eV, dipole correction) relaxed up to 6 Å on each side of the interface, and the same atoms of each slab alone, for up to three pairs of endings. The values are those of the pair with the highest work of separation less the cost of its two cuts, which is the potential's less what the bare slabs gain in DFT. Band edges are those of the unstrained bulk crystals in HSE06, plus any spin–orbit shift from r²SCAN in VASP, lined up by the atoms' potentials in each slab's middle, and followed to the interface along any field there.", "check_against_measurements": {"summary": "The barriers were compared with published measurements on 249 pairs, whatever face was measured and with a pair's two barriers related by its measured gap, and were 0.45 eV off for electrons and 0.53 for holes (root mean square), with the largest misses on wide gaps. Their differences between two substrates under one metal beat predicting none, though for electrons only narrowly without the gaps of over 5 eV, but those between two metals on one substrate didn't: they were 0.44 eV off against 0.38, though 70% of those measured at 0.2 eV or more had the right sign. The works were compared with those of 62 pairs, mostly from liquid drops on ceramics or glass and then raised by 28% (the median by which the solid metals' calculated surface energies exceed their liquids' measured surface tensions), and were 0.76 J/m² too high on average, most of all on nitrides, SiC and diamond, and their differences were worse than predicting none (1.04 against 0.54 J/m²). The dipole is unchecked. Where two metals' barriers were calculated to differ by 0.65 eV or more, the measured difference was typically a third of that, so a ranking of metals is the calculation's, and may not hold in real contacts. The 25 electron barriers that were calculated at 0.6 eV or less, with 1.5 eV or more for holes, were 0.5 eV too low on average. About a fifth of the library was added after this comparison: most of its magnets, ordered alloys and semimetals, every crystal of over 24 atoms, and those with Pr, Nd or a noble gas. Eleven electron barriers with those metals, seven of them Cr's, were then 0.77 eV off, or 0.43 without Cr on BN, which was 2.2 eV too low. Three more were stopped unfinished.", "properties": {"electron barrier": {"bar": "missed, with an error in a change of substrate of 0.63 eV, against a bar of 0.40 and 1.31 for predicting no change", "least_change_taken_as_resolved": "0.65 eV"}, "hole barrier": {"bar": "missed, with an error in a change of substrate of 0.80 eV, against a bar of 0.40 and 1.71 for predicting no change", "least_change_taken_as_resolved": "0.8 eV"}}, "failed": {"a barrier's change between two metals on one substrate": "an error of 0.44 eV, against a bar of 0.40 and 0.38 for predicting no change", "work of separation": "an error in a change of 1.04 J/m², against a bar of 0.45 and 0.54 for predicting no change"}}, "known_limit": "Against measurements of liquid metals on crystals with a gap, this method's works of separation did worse than predicting no change. They are those of ideal, clean faces, and can be many times the measured ones, above all on diamond, SiC and nitrides. Our DFT code often warns that a k-mesh, which is shifted off Γ, lacks the crystal's symmetry. For 107 bulk crystals with that warning, the HSE06 gaps were within 0.1 eV of VASP's. Its effect on the slabs is untested.", "warnings": ["Nothing tests how far the two crystals would react in time, or whether this interface could be grown. Other faces, endings or oxygen contents can give very different values."], "caution": "Some of these results are doubtful; see the notes after them.", "substrate": {"formula": "LiCl", "space_group": "Fm-3m", "lattice_lengths_A": [5.083, 5.083, 5.083], "face": "(100)", "cells_in_the_ending": 1, "outer_planes_before_relaxing": "LiCl, LiCl at 2.5 Å", "on_the_relaxed_bare_face": "each element's outermost atom lies at a depth of 0.0 Å for Cl and 0.2 Å for Li", "hse06_gap_eV": 7.89, "r2scan_rvv10_gap_without_spin_orbit_coupling_eV": 7.33, "spin_orbit_coupling_included": false, "bare_ionisation_energy_eV": 7.85, "bare_electron_affinity_eV": -0.04}, "film": {"formula": "La", "space_group": "P6_3/mmc", "lattice_lengths_A": [3.75, 3.75, 11.956], "face": "(0001)", "cells_in_the_ending": 1, "outer_planes_before_relaxing": "La, La at 3.0 Å", "note": "The lattice lengths are the unstrained crystal's, and the bare levels the strained film's.", "bare_work_function_eV": 3.39}, "fit": "12 cells of La(0001) on 11 of LiCl(100), with [11-20] along [01-2], in 142.1 Å² and 224 atoms; the film is strained by +1.4% and −4.2% in the plane and +1.8% along its normal", "values": {"electron_barrier_eV": 1.7, "hole_barrier_eV": 6.19, "work_of_separation_J_per_m2": 0.3, "shortest_distance_across_A": 3.07, "interface_dipole_eV": 1.73}, "standard_errors": {}, "definitions": {"electron_barrier_eV": "The substrate's conduction edge less the Fermi level.", "hole_barrier_eV": "The Fermi level less the substrate's valence edge.", "work_of_separation_J_per_m2": "The energy to part the interface into two relaxed slabs, with the film still strained.", "shortest_distance_across_A": "The shortest distance between an atom of the substrate and one of the film.", "interface_dipole_eV": "How far joining raises the film's levels against the substrate's, from where a common vacuum level puts them."}, "search": ["the learned potential PET-MAD, with D3's dispersion, relaxed 32 placings, and has a work of separation of 0.64 J/m² for this one", "LiCl ends, before relaxing and in one cell of its face, in LiCl, LiCl at 2.5 Å", "La ends, before relaxing and in one cell of its face, in La, La at 3.0 Å"], "other_endings": [], "bonding": "shortest distance across 3.07 Å (La–Cl, the film's atom first); contacts within 1.17 times their covalent radii and 0.7 Å of both atoms' shortest: La–Cl 9.1 per nm² at 3.07–3.61 Å, La–Li 10.6 per nm² at 3.44–3.85 Å", "structure": {"cell_A": [[3.594, 10.782, 0.0], [-10.782, 7.188, 0.0], [0.0, 0.0, 43.2]], "symbols": "Li Cl Li Cl Li Cl Li Cl Li Cl Li Cl Li Cl Li Cl Li Cl Li Cl Li Cl Li Cl Li Cl Li Cl Li Cl Li Cl Li Cl Li Cl Li Cl Li Cl Li Cl Li Cl Li Cl Li Cl Li Cl Li Cl Li Cl Li Cl Li Cl Li Cl Li Cl Li Cl Li Cl Li Cl Li Cl Li Cl Li Cl Li Cl Li Cl Li Cl Li Cl Li Cl Li Cl Li Cl Li Cl Li Cl Li Cl Li Cl Li Cl Li Cl Li Cl Li Cl Li Cl Li Cl Li Cl Li Cl Li Cl Li Cl Li Cl Li Cl Li Cl Li Cl Li Cl Li Cl Li Cl Li Cl Li Cl Li Cl Li Cl Li Cl Li Cl Li Cl Li Cl Li Cl Li Cl Li Cl Li Cl Li Cl Li Cl Li Cl Li Cl Li Cl Li Cl Li Cl Li Cl Li Cl Li Cl Li Cl La La La La La La La La La La La La La La La La La La La La La La La La La La La La La La La La La La La La La La La La La La La La La La La La", "substrate_atoms": 176, "positions_from_the_learned_potential_A": [[-5.39, 8.99, 7.02], [-7.18, 7.19, 6.84], [-7.18, 7.19, 9.38], [-5.39, 8.98, 9.45], [-5.39, 8.98, 11.97], [-7.19, 7.19, 11.97], [-7.19, 7.19, 14.51], [-5.39, 8.98, 14.51], [-5.39, 8.98, 17.05], [-7.19, 7.19, 17.05], [-7.19, 7.19, 19.59], [-5.39, 8.98, 19.59], [-5.4, 9.04, 22.0], [-7.18, 7.17, 22.21], [-7.23, 7.39, 24.54], [-5.38, 9.03, 24.75], [-5.39, 12.58, 7.02], [-7.18, 10.78, 6.84], [-7.18, 10.79, 9.38], [-5.39, 12.58, 9.45], [-5.39, 12.58, 11.97], [-7.19, 10.78, 11.97], [-7.19, 10.78, 14.51], [-5.39, 12.58, 14.51], [-5.39, 12.58, 17.05], [-7.19, 10.78, 17.05], [-7.19, 10.78, 19.59], [-5.39, 12.58, 19.59], [-5.4, 12.6, 22.01], [-7.16, 10.8, 22.21], [-7.22, 10.83, 24.67], [-5.31, 12.73, 24.73], [-5.39, 16.18, 7.02], [-7.18, 14.37, 6.84], [-7.18, 14.38, 9.38], [-5.39, 16.17, 9.45], [-5.39, 16.17, 11.97], [-7.19, 14.38, 11.97], [-7.19, 14.38, 14.51], [-5.39, 16.17, 14.51], [-5.39, 16.17, 17.05], [-7.19, 14.38, 17.05], [-7.19, 14.38, 19.59], [-5.39, 16.17, 19.59], [-5.39, 16.18, 21.96], [-7.19, 14.43, 22.24], [-7.21, 14.35, 24.66], [-5.39, 16.27, 25.08], [-1.79, 5.39, 7.02], [-3.59, 3.59, 6.84], [-3.58, 3.6, 9.38], [-1.8, 5.39, 9.45], [-1.8, 5.39, 11.97], [-3.59, 3.59, 11.97], [-3.59, 3.59, 14.51], [-1.8, 5.39, 14.51], [-1.8, 5.39, 17.05], [-3.59, 3.59, 17.05], [-3.59, 3.59, 19.59], [-1.8, 5.39, 19.59], [-1.77, 5.36, 22.0], [-3.63, 3.58, 22.25], [-3.43, 3.5, 24.63], [-1.78, 5.34, 24.8], [-1.79, 8.99, 7.02], [-3.59, 7.19, 6.84], [-3.58, 7.19, 9.38], [-1.8, 8.98, 9.45], [-1.8, 8.98, 11.97], [-3.59, 7.19, 11.97], [-3.59, 7.19, 14.51], [-1.8, 8.98, 14.51], [-1.8, 8.98, 17.05], [-3.59, 7.19, 17.05], [-3.59, 7.19, 19.59], [-1.8, 8.98, 19.59], [-1.8, 8.98, 21.93], [-3.59, 7.19, 22.21], [-3.65, 7.14, 24.53], [-1.83, 8.86, 25.36], [-1.79, 12.58, 7.02], [-3.59, 10.78, 6.84], [-3.58, 10.79, 9.38], [-1.8, 12.58, 9.45], [-1.8, 12.58, 11.97], [-3.59, 10.78, 11.97], [-3.59, 10.78, 14.51], [-1.8, 12.58, 14.51], [-1.8, 12.58, 17.05], [-3.59, 10.78, 17.05], [-3.59, 10.78, 19.59], [-1.8, 12.58, 19.59], [-1.8, 12.57, 21.97], [-3.54, 10.78, 22.27], [-3.75, 10.86, 24.66], [-1.74, 12.52, 25.08], [-5.39, 5.39, 7.02], [-3.59, 14.37, 6.84], [-3.58, 14.38, 9.38], [-5.39, 5.39, 9.45], [-5.39, 5.39, 11.97], [-3.59, 14.38, 11.97], [-3.59, 14.38, 14.51], [-5.39, 5.39, 14.51], [-5.39, 5.39, 17.05], [-3.59, 14.38, 17.05], [-3.59, 14.38, 19.59], [-5.39, 5.39, 19.59], [-5.39, 5.39, 21.95], [-3.56, 14.41, 22.24], [-3.57, 14.45, 24.63], [-5.42, 5.42, 25.05], [-8.98, 8.99, 7.02], [-7.18, 17.97, 6.84], [-10.77, 7.19, 9.38], [-8.98, 8.98, 9.45], [-8.98, 8.98, 11.97], [0.0, 0.0, 11.97], [0.0, 0.0, 14.51], [-8.98, 8.98, 14.51], [-8.98, 8.98, 17.05], [0.0, 0.0, 17.05], [0.0, 0.0, 19.59], [-8.98, 8.98, 19.59], [-8.99, 9.02, 22.0], [-7.2, 17.92, 22.2], [-10.75, 7.23, 24.56], [-9.02, 9.01, 24.66], [-8.98, 12.58, 7.02], [0.0, 3.59, 6.84], [0.01, 3.6, 9.38], [-8.98, 12.58, 9.45], [1.8, 5.39, 11.97], [0.0, 3.59, 11.97], [0.0, 3.59, 14.51], [1.8, 5.39, 14.51], [1.8, 5.39, 17.05], [0.0, 3.59, 17.05], [0.0, 3.59, 19.59], [1.8, 5.39, 19.59], [-8.96, 12.58, 22.02], [-0.01, 3.6, 22.2], [0.02, 3.55, 24.65], [-8.93, 12.59, 24.72], [1.8, 8.99, 7.02], [0.0, 7.19, 6.84], [0.01, 7.19, 9.38], [1.8, 8.98, 9.45], [1.8, 8.98, 11.97], [0.0, 7.19, 11.97], [0.0, 7.19, 14.51], [1.8, 8.98, 14.51], [1.8, 8.98, 17.05], [0.0, 7.19, 17.05], [0.0, 7.19, 19.59], [1.8, 8.98, 19.59], [1.8, 8.97, 21.95], [-0.02, 7.22, 22.26], [0.01, 7.0, 24.62], [1.76, 8.95, 25.12], [-1.79, 1.8, 7.02], [0.0, 10.78, 6.84], [0.01, 10.79, 9.38], [-1.8, 1.79, 9.45], [-1.8, 1.8, 11.97], [-0.0, 10.78, 11.97], [-0.0, 10.78, 14.51], [-1.8, 1.8, 14.51], [-1.8, 1.8, 17.05], [-0.0, 10.78, 17.05], [-0.0, 10.78, 19.59], [-1.8, 1.8, 19.59], [-1.79, 1.79, 22.01], [-0.04, 10.72, 22.25], [-0.03, 10.68, 24.61], [-1.82, 1.67, 24.65], [-6.62, 14.52, 36.36], [-4.72, 13.85, 33.57], [-5.79, 12.62, 30.55], [-5.1, 13.16, 27.74], [1.76, 10.02, 36.36], [-7.11, 16.55, 33.57], [-8.08, 15.26, 30.45], [-7.04, 16.21, 27.79], [-0.63, 12.72, 36.36], [1.27, 12.06, 33.57], [0.35, 10.95, 30.36], [1.43, 12.2, 27.65], [-6.62, 4.63, 36.36], [-4.72, 3.97, 33.57], [-2.22, 13.61, 30.48], [-4.98, 3.8, 27.77], [-7.82, 10.92, 36.36], [-5.91, 10.26, 33.57], [-6.91, 9.05, 30.5], [-5.84, 9.59, 27.77], [0.56, 6.43, 36.36], [-8.31, 12.95, 33.57], [1.42, 4.6, 30.57], [-8.59, 12.47, 27.77], [-1.83, 9.12, 36.36], [0.08, 8.46, 33.57], [-0.89, 7.33, 30.45], [0.24, 8.32, 27.86], [-4.23, 11.82, 36.36], [-2.32, 11.16, 33.57], [-3.32, 10.04, 30.48], [-2.26, 11.04, 27.84], [-9.02, 7.33, 36.36], [-7.11, 6.66, 33.57], [-4.57, 16.21, 30.49], [-7.12, 6.07, 27.76], [-0.63, 2.83, 36.36], [-9.51, 9.36, 33.57], [0.26, 1.01, 30.35], [-9.26, 9.17, 27.69], [-3.03, 5.53, 36.36], [-1.12, 4.87, 33.57], [-2.19, 3.78, 30.57], [-1.39, 4.61, 27.82], [-5.43, 8.23, 36.36], [-3.52, 7.56, 33.57], [-4.55, 6.44, 30.52], [-3.37, 7.46, 27.99]], "relaxed_positions_A": [[-5.39, 8.99, 7.02], [-7.18, 7.19, 6.84], [-7.18, 7.19, 9.38], [-5.39, 8.98, 9.45], [-5.39, 8.98, 11.97], [-7.19, 7.19, 11.97], [-7.19, 7.19, 14.51], [-5.39, 8.98, 14.51], [-5.39, 8.98, 17.05], [-7.19, 7.19, 17.05], [-7.19, 7.19, 19.59], [-5.39, 8.98, 19.59], [-5.4, 9.03, 22.09], [-7.19, 7.18, 22.12], [-7.25, 7.35, 24.56], [-5.41, 9.05, 24.63], [-5.39, 12.58, 7.02], [-7.18, 10.78, 6.84], [-7.18, 10.79, 9.38], [-5.39, 12.58, 9.45], [-5.39, 12.58, 11.97], [-7.19, 10.78, 11.97], [-7.19, 10.78, 14.51], [-5.39, 12.58, 14.51], [-5.39, 12.58, 17.05], [-7.19, 10.78, 17.05], [-7.19, 10.78, 19.59], [-5.39, 12.58, 19.59], [-5.4, 12.61, 22.11], [-7.16, 10.81, 22.11], [-7.22, 10.83, 24.67], [-5.32, 12.71, 24.63], [-5.39, 16.18, 7.02], [-7.18, 14.37, 6.84], [-7.18, 14.38, 9.38], [-5.39, 16.17, 9.45], [-5.39, 16.17, 11.97], [-7.19, 14.38, 11.97], [-7.19, 14.38, 14.51], [-5.39, 16.17, 14.51], [-5.39, 16.17, 17.05], [-7.19, 14.38, 17.05], [-7.19, 14.38, 19.59], [-5.39, 16.17, 19.59], [-5.41, 16.18, 22.08], [-7.19, 14.42, 22.13], [-7.2, 14.39, 24.72], [-5.41, 16.24, 24.83], [-1.79, 5.39, 7.02], [-3.59, 3.59, 6.84], [-3.58, 3.6, 9.38], [-1.8, 5.39, 9.45], [-1.8, 5.39, 11.97], [-3.59, 3.59, 11.97], [-3.59, 3.59, 14.51], [-1.8, 5.39, 14.51], [-1.8, 5.39, 17.05], [-3.59, 3.59, 17.05], [-3.59, 3.59, 19.59], [-1.8, 5.39, 19.59], [-1.78, 5.37, 22.09], [-3.62, 3.59, 22.15], [-3.46, 3.52, 24.71], [-1.77, 5.34, 24.65], [-1.79, 8.99, 7.02], [-3.59, 7.19, 6.84], [-3.58, 7.19, 9.38], [-1.8, 8.98, 9.45], [-1.8, 8.98, 11.97], [-3.59, 7.19, 11.97], [-3.59, 7.19, 14.51], [-1.8, 8.98, 14.51], [-1.8, 8.98, 17.05], [-3.59, 7.19, 17.05], [-3.59, 7.19, 19.59], [-1.8, 8.98, 19.59], [-1.8, 8.98, 22.07], [-3.6, 7.19, 22.14], [-3.65, 7.15, 24.57], [-1.83, 8.89, 25.0], [-1.79, 12.58, 7.02], [-3.59, 10.78, 6.84], [-3.58, 10.79, 9.38], [-1.8, 12.58, 9.45], [-1.8, 12.58, 11.97], [-3.59, 10.78, 11.97], [-3.59, 10.78, 14.51], [-1.8, 12.58, 14.51], [-1.8, 12.58, 17.05], [-3.59, 10.78, 17.05], [-3.59, 10.78, 19.59], [-1.8, 12.58, 19.59], [-1.79, 12.57, 22.1], [-3.56, 10.78, 22.15], [-3.71, 10.83, 24.67], [-1.78, 12.52, 24.83], [-5.39, 5.39, 7.02], [-3.59, 14.37, 6.84], [-3.58, 14.38, 9.38], [-5.39, 5.39, 9.45], [-5.39, 5.39, 11.97], [-3.59, 14.38, 11.97], [-3.59, 14.38, 14.51], [-5.39, 5.39, 14.51], [-5.39, 5.39, 17.05], [-3.59, 14.38, 17.05], [-3.59, 14.38, 19.59], [-5.39, 5.39, 19.59], [-5.39, 5.39, 22.08], [-3.57, 14.41, 22.15], [-3.53, 14.46, 24.63], [-5.43, 5.44, 24.83], [-8.98, 8.99, 7.02], [-7.18, 17.97, 6.84], [-10.77, 7.19, 9.38], [-8.98, 8.98, 9.45], [-8.98, 8.98, 11.97], [0.0, 0.0, 11.97], [0.0, 0.0, 14.51], [-8.98, 8.98, 14.51], [-8.98, 8.98, 17.05], [0.0, 0.0, 17.05], [0.0, 0.0, 19.59], [-8.98, 8.98, 19.59], [-9.0, 9.01, 22.08], [-7.2, 17.94, 22.12], [-10.78, 7.22, 24.67], [-9.02, 9.02, 24.57], [-8.98, 12.58, 7.02], [0.0, 3.59, 6.84], [0.01, 3.6, 9.38], [-8.98, 12.58, 9.45], [1.8, 5.39, 11.97], [0.0, 3.59, 11.97], [0.0, 3.59, 14.51], [1.8, 5.39, 14.51], [1.8, 5.39, 17.05], [0.0, 3.59, 17.05], [0.0, 3.59, 19.59], [1.8, 5.39, 19.59], [-8.97, 12.59, 22.1], [-0.01, 3.6, 22.1], [0.02, 3.54, 24.67], [-8.92, 12.59, 24.6], [1.8, 8.99, 7.02], [0.0, 7.19, 6.84], [0.01, 7.19, 9.38], [1.8, 8.98, 9.45], [1.8, 8.98, 11.97], [0.0, 7.19, 11.97], [0.0, 7.19, 14.51], [1.8, 8.98, 14.51], [1.8, 8.98, 17.05], [0.0, 7.19, 17.05], [0.0, 7.19, 19.59], [1.8, 8.98, 19.59], [1.79, 8.97, 22.08], [-0.02, 7.21, 22.14], [-0.01, 7.03, 24.67], [1.73, 8.95, 24.83], [-1.79, 1.8, 7.02], [0.0, 10.78, 6.84], [0.01, 10.79, 9.38], [-1.8, 1.79, 9.45], [-1.8, 1.8, 11.97], [0.0, 10.78, 11.97], [0.0, 10.78, 14.51], [-1.8, 1.8, 14.51], [-1.8, 1.8, 17.05], [0.0, 10.78, 17.05], [0.0, 10.78, 19.59], [-1.8, 1.8, 19.59], [-1.8, 1.78, 22.09], [-0.04, 10.74, 22.15], [-0.03, 10.7, 24.63], [-1.82, 1.7, 24.57], [-6.36, 14.7, 36.43], [-4.45, 14.04, 33.64], [-5.97, 12.47, 30.68], [-4.96, 13.22, 27.67], [2.02, 10.21, 36.43], [-6.85, 16.74, 33.64], [-8.24, 15.17, 30.61], [-6.76, 16.23, 27.84], [-0.37, 12.91, 36.43], [1.54, 12.24, 33.64], [0.14, 10.84, 30.42], [1.64, 12.32, 27.63], [-6.36, 4.82, 36.43], [-4.45, 4.16, 33.64], [-2.37, 13.5, 30.69], [-4.73, 3.78, 27.96], [-7.56, 11.11, 36.43], [-5.65, 10.45, 33.64], [-7.1, 8.9, 30.64], [-5.66, 9.68, 27.7], [0.83, 6.62, 36.43], [-8.05, 13.14, 33.64], [1.16, 4.41, 30.68], [-8.51, 12.64, 27.68], [-1.57, 9.31, 36.43], [0.34, 8.65, 33.64], [-0.98, 7.2, 30.59], [0.51, 8.39, 27.8], [-3.97, 12.01, 36.43], [-2.06, 11.35, 33.64], [-3.5, 9.95, 30.61], [-2.2, 11.16, 27.78], [-8.76, 7.52, 36.43], [-6.85, 6.85, 33.64], [-4.67, 16.05, 30.6], [-6.84, 6.26, 27.79], [-0.37, 3.02, 36.43], [-9.25, 9.55, 33.64], [0.1, 0.81, 30.6], [-9.19, 9.19, 27.64], [-2.77, 5.72, 36.43], [-0.86, 5.06, 33.64], [-2.33, 3.6, 30.74], [-1.28, 4.79, 27.71], [-5.16, 8.41, 36.43], [-3.26, 7.75, 33.64], [-4.67, 6.33, 30.64], [-3.13, 7.58, 28.01]], "largest_force_eV_per_A": 0.188}, "notes_on_the_results": {"warnings": ["Relaxation hadn't settled in the joined cell (0.19 eV/Å)."]}, "run_times": ["structure search with the learned potential PET-MAD and D3 (224 atoms): 203 s on 16 vCPUs (Intel Xeon).", "r²SCAN+rVV10 potentials and edges of a bulk crystal in our DFT code (2 atoms): 7 s on 16 vCPUs (AMD EPYC).", "HSE06 band edges of a bulk crystal in our DFT code (2 atoms): 4 s on 16 vCPUs (AMD EPYC).", "r²SCAN+rVV10 relaxation of a slab in our DFT code, 2 runs (48 to 224 atoms): 1,126 to 13,793 s each on 16 vCPUs (Intel Xeon).", "r²SCAN+rVV10 relaxation of a slab in our DFT code, 2 runs (224 atoms): 3,611 to 4,321 s each on 16 vCPUs (Intel Xeon).", "r²SCAN+rVV10 single point of a slab in our DFT code (224 atoms): 1,380 s on 60 vCPUs (AMD EPYC).", "r²SCAN+rVV10 relaxation of a slab in our DFT code (176 atoms): 167 s on 16 vCPUs (Intel Xeon).", "r²SCAN+rVV10 single point of a slab in our DFT code (176 atoms): 289 s on 16 vCPUs (Intel Xeon).", "r²SCAN+rVV10 single point of a slab in our DFT code (48 atoms): 571 s on 16 vCPUs (Intel Xeon)."]}